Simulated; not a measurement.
{"formula": "Sr11Ru4O24", "space_group": "I4_1/a", "property": "Bader charges", "method": {"name": "r²SCAN, with Bader's analysis of the density", "program": "our DFT code", "known_error": "In our tests on over 100 crystals, our DFT code's and VASP's mean charges of an element differed by 0.01 e in the median, and by about 0.3 e at most, in perchlorates, where our DFT code's match a calculation with all the electrons."}, "notes": ["Sites are numbered by element in the order of the structure's list, and are given only where an element's atoms differ by 0.05 e or more.", "A Bader charge is not an oxidation state: in a salt it's usually smaller, and in an alloy it also counts how the atoms share the space.", "Our own script averages the atoms' charges, and gives any maximum of the density on a bond between two like atoms of a non-metal or metalloid to those atoms.", "The remaining notes are on the crystal's structure and ground state.", "r²SCAN can choose the wrong magnetic order, or give one to a crystal that really has none."], "caution": "The crystal's structure or ground state is in some doubt; see the notes after the results.", "structure": {"origin_choice": 2, "cell": {"a": 11.669, "c": 15.93}, "sites": [["Sr", "4a", 0, 0.25, 0.125], ["Sr", "8e", 0, 0.25, 0.3616], ["Sr", "16f", 0.0252, 0.0378, 0.7183], ["Sr", "16f", 0.204, 0.0124, 0.1376], ["Ru", "8c", 0, 0, 0], ["Ru", "8d", 0, 0, 0.5], ["O", "16f", 0.0135, 0.4765, 0.1181], ["O", "16f", 0.0767, 0.4225, 0.5851], ["O", "16f", 0.096, 0.1271, 0.4766], ["O", "16f", 0.1047, 0.4377, 0.4213], ["O", "16f", 0.1142, 0.1132, 0.9975], ["O", "16f", 0.1212, 0.3827, 0.9812]], "relaxed_in": "r²SCAN", "starting_structure": "a guess, made by putting other elements into another crystal's structure, and relaxing or resizing it with learned potentials"}, "values": {"mean_charges_e": {"Sr": 1.63, "Ru": 2.31, "O": -1.13}, "charges_of_unlike_sites_e": {"Ru1": 2.21, "Ru2": 2.41, "O1": -1.14, "O2": -1.05, "O3": -1.12, "O4": -1.1, "O5": -1.13, "O6": -1.24}, "mean_basin_volumes_Å3": {"Sr": 16.0, "Ru": 9.0, "O": 13.8}}, "ground_state": {"method": "r²SCAN", "program": "our DFT code", "energy_above_hull_meV_per_atom": 8, "magnetic_order": "antiferromagnetic", "kind_of_order_is_decided_in_this_method": false}, "notes_on_the_results": {"notes": ["The remaining notes are on the crystal's structure and ground state.", "The magnetic order is undecided, since the lowest states are too close to rank with confidence.", "Without a U, the gap in r²SCAN of a compound with moments on an open d shell can be several times too narrow.", "The ground state leaves out spin–orbit coupling, which is strong on Ru, and can change or remove the moments, and with them the order and any gap."]}, "run_times": {"this_property": ["Our DFT code, r²SCAN single point with Bader charges (78 atoms, 4×4×4 k-mesh, spin-polarised): 21 min on 16 vCPUs (AMD EPYC)."]}}